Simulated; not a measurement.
{"formula": "Ac(HSO4)3", "space_group": "P6_3", "property": "orbital make-up of the electronic states", "method": {"name": "r²SCAN, with Löwdin's projections of the states", "program": "our DFT code", "known_error": "In our tests on 61 crystals, our DFT code and VASP agreed within 0.05 eV on a centre and 1 point on a share nine times in ten, but another choice of orbitals often changes a share by 10 to 60% of itself, and typically moves a centre by 0.1 eV, or by 0.3 for an early metal's d and 0.7 for a metal's p."}, "notes": ["Our DFT code projects the states on free atoms' orbitals, made orthogonal by Löwdin's method, and our own script averages over energy, so counts and shares are approximate.", "A shell's centre is the mean energy of the middle 80% of its filled states, over all its element's atoms, and its marks are the means around their 10% and 90% points. Its count includes its share of the bonds, so a formally empty shell has one too.", "What a shell has below the lowest energy that is counted, as in the 2s bands of N, O and F, is left out, so its count can be short.", "Energies are from the valence-band top, and states are counted down to −12 eV. A shell may have gaps between its marks, so its centre is a mean and needn't be a level. Weight in a distant band can pull a mark far out, and the centre too.", "The shares of the highest filled and the lowest empty state are means over any states that are degenerate with them. Those within 0.3 eV can differ, since a flatter band nearby can outweigh that state.", "The d shell of Ac is wide enough to take in part of the neighbours' states, so its weight in the filled states can be too high.", "The f shell of Ac is empty in the free atom, so its count is mixed in from other states, and its weight in the filled states depends much on the projection.", "The values leave out spin–orbit coupling.", "The remaining notes are on the crystal's structure and ground state.", "The gap in r²SCAN is typically 20 to 30% too narrow, by our tests."], "caution": "Some of these results are doubtful; see the notes after them.", "structure": {"cell": {"a": 9.636, "c": 6.027}, "sites": [["Ac", "2b", "1/3", "2/3", 0.0018], ["H", "6c", 0.0787, 0.2468, 0.1352], ["S", "6c", 0.0938, 0.7026, 0.5045], ["O", "6c", 0.0064, 0.803, 0.523], ["O", "6c", 0.0266, 0.4661, 0.0012], ["O", "6c", 0.1815, 0.76, 0.2948], ["O", "6c", 0.2018, 0.7457, 0.6928]], "relaxed_in": "r²SCAN", "starting_structure": "a guess, made by putting other elements into another crystal's structure, and relaxing or resizing it with learned potentials"}, "values": {"filled_shells": {"Ac 6d": {"electrons_per_atom": 1.0, "centre_eV": -4.53, "lower_mark_eV": -8.1, "upper_mark_eV": -1.3}, "Ac 5f": {"electrons_per_atom": 0.4, "centre_eV": -3.41, "lower_mark_eV": -7.3, "upper_mark_eV": -0.6}, "H 1s": {"electrons_per_atom": 0.3, "centre_eV": -8.08, "lower_mark_eV": -9.9, "upper_mark_eV": -3.8}, "S 3p": {"electrons_per_atom": 1.3, "centre_eV": -6.21, "lower_mark_eV": -8.8, "upper_mark_eV": -3.6}, "O 2p": {"electrons_per_atom": 4.8, "centre_eV": -2.94, "lower_mark_eV": -7.2, "upper_mark_eV": -0.4}}, "shares_within_0.3_eV_of_the_valence_band_top_percent": {"O 2p": 98, "the rest": 1}, "shares_within_0.3_eV_of_the_conduction_band_bottom_percent": {"H 1s": 23, "O 2p": 6, "Ac 5f": 1, "Ac 6d": 1, "the rest": 69}, "shares_of_the_highest_filled_state_percent": {"O 2p": 99, "the rest": 1}, "shares_of_the_lowest_empty_state_percent": {"H 1s": 22, "O 2p": 5, "Ac 5f": 1, "the rest": 72}}, "ground_state": {"method": "r²SCAN", "program": "our DFT code", "energy_above_hull_meV_per_atom": 0, "magnetic_order": "none"}, "notes_on_the_results": {"notes": ["The rest of the states lies in shells that aren't named, such as most elements' outer s, or in no orbital, as between the atoms. At the conduction-band bottom it is so large that the named shells are a poor description. Most metals' empty p shells aren't projected on, so their neighbours' counts and shares take in part of that weight."]}, "run_times": {"this_property": ["Our DFT code, r²SCAN single point with density of states (38 atoms, 36 k-points, 441-point k-mesh for the density of states): 92 s on 16 vCPUs (Intel Xeon)."]}}